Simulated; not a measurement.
{"property": "how strain changes a point defect's energies", "host": "β-Ga2O3", "formula": "Ga2O3", "defect": "Hf on a site of Ga paired with N on a site of O", "symbol": "Hf_Ga–N_O", "method": "Plane-wave PAW DFT in our DFT code, in a supercell of 170 sites with one k-point away from Γ, Gaussian smearing of 0.01 eV and no symmetry, at 0 K and without vibrations, dispersion or spin–orbit coupling. Each charge starts from its own lowest site, structure and spin, which a search of many sites, rebonded shapes and random moves had found in r²SCAN and HSE06, without strain and with an older build. HSE06 relaxed the atoms to 0.005 eV/Å without strain, and to 0.01 at each strain of the series. DD-r²SCAN and r²SCAN each moved the atoms again, without strain. Each method has its own lattice and elastic constants, and its cutoff's middle is 510 eV in HSE06, 570 eV in DD-r²SCAN and 570 eV in r²SCAN. DD-r²SCAN is a dielectric-dependent global hybrid on r²SCAN, whose 26.5% of exact exchange is the inverse of r²SCAN's optical permittivity. G₀W₀ gives only the slope of the host's gap, on r²SCAN's orbitals and lattice and among 4×2×2 k-points, and warned that its gap or screening isn't converged. Each relaxed cell was searched for lower electronic states, with an open shell's net spin held. A strained one starts from the unstrained structure and magnetic order, so another form may come lower under strain. Dipoles come from the stress less the perfect supercell's, averaged over the defect's own symmetry. Charged formation energies have Kumagai and Oba's correction, with r²SCAN's static permittivity and its slope in the strain. Their dipoles take the band edge's own slope, in place of the program's estimated offset.", "known_error": "Against measurements, and as a share of their mean size, HSE06 missed the volumes of 12 dopants in Si, Ge, GaAs and diamond by 20% on average, the pressure shifts of 16 levels in Si, Ge, GaAs and InP by 19%, and the traceless dipoles of 6 defects in Si and diamond by 26%, with every clear sign right. Most of those levels' shifts are largely the band's own. No other host was checked, and so no oxide or nitride.", "definitions": "Strain and stress are positive in tension. The conventional cell's a lies along x and its b in the plane of x and y, and tensors are listed as xx, yy, zz, yz, xz and xy. The elastic dipole is minus the formation energy's slope in the strain, with the atoms' chemical potentials fixed. The relaxation volume is that energy's slope in the pressure, where 1 Å³ is 6.24 meV/GPa. It's the crystal's change of volume at a fixed number of sites. An atom's listed neighbours are only its nearest, and may leave out bonds that are over about a tenth longer. A charged defect's values depend on where its electrons go, and have the Fermi level tied to the valence band's top unless they name the conduction band. Where a strain splits either edge, dipoles and slopes take its mean, while the series takes the highest valence state and the lowest conduction one. Under biaxial strain the crystal is a film on the named plane with a free face, and under uniaxial stress a bar along the named direction with free sides, both by linear elasticity. The values hold only for the printed form and its copies under the host's symmetry. Any form on an unlike site or along an unlike bond wasn't strained, though it can lie close in energy and have slopes of the other sign.", "notes": ["At the charge +2: In the search this pair lay above its separated parts at every Fermi level, so it isn't bound, and would last only while they can't move.", "At the charge +1: In the search this pair lay above its separated parts at every Fermi level, so it isn't bound, and would last only while they can't move.", "By the search it can also take the charge +3, at which it wasn't strained.", "All the methods share a supercell and k-point that needn't have the host's symmetry. Where an unpaired electron has nearly equal orbitals to choose from, that can pick one or turn the dipole."], "host_crystal": {"space_group": "C2/m", "a_b_c_Å": {"HSE06": [12.279, 3.042, 5.808], "DD-r²SCAN": [12.163, 3.017, 5.77], "r²SCAN": [12.256, 3.04, 5.809]}, "β_in_HSE06_degrees": 103.8, "volume_per_atom_Å3": {"HSE06": 10.53, "DD-r²SCAN": 10.28, "r²SCAN": 10.51}, "bulk_modulus_GPa": {"HSE06": 181, "DD-r²SCAN": 197, "r²SCAN": 181}, "elastic_constants_in_HSE06_GPa": {"C11": 246, "C12": 127, "C13": 135, "C15": -19, "C22": 357, "C23": 81, "C25": 14, "C33": 358, "C35": 8, "C44": 52, "C46": 18, "C55": 76, "C66": 99}, "band_gap_eV": {"HSE06": 4.19, "DD-r²SCAN": 5.74, "r²SCAN": 3.02}, "gap_under_pressure_meV_per_GPa": {"HSE06": 46.3, "DD-r²SCAN": 44.7, "r²SCAN": 45.0, "G₀W₀": 53.8}, "dipole_to_add_per_unit_charge_for_the_conduction_band_in_HSE06_eV": [8.4, 7.8, 9.0, 0.0, -0.6, 0.0]}, "states": [{"charge": 2, "net_spin_μB": 0, "structure_in_HSE06": {"point_group_within_0.1_Å": "m", "in_words": "One N has 1 O at 1.50 Å, 2 Ga at 1.97 to 1.98 Å and 1 Hf at 2.19 Å, and lies 0.63 Å from a site of O, which in the perfect crystal has 3 neighbours at a mean 1.87 Å. One Hf has 5 O at 2.00 to 2.18 Å and 1 N at 2.19 Å, and lies on a site of Ga, which in the perfect crystal has 6 neighbours at a mean 2.00 Å. The host's other largest moves are O by 0.67 Å.", "nearest_atoms_Å": ["N -1.08 0.00 0.18", "Hf 1.08 0.00 -0.19", "O -1.37 0.00 1.66", "Ga -1.99 1.55 -0.63", "Ga -1.99 -1.55 -0.64", "O 1.27 1.62 -1.34", "O 1.27 -1.62 -1.34", "O 2.97 -0.01 0.56", "O 0.89 -1.56 1.31", "O 0.88 1.56 1.32"]}, "Bader_charges_and_volumes_in_HSE06": "N -0.96 e and 11.1 Å³; Hf +2.73 e and 9.9 Å³; the perfect host's Ga +2.01 e and 7.7 Å³; the perfect host's O -1.34 e and 12.4 Å³", "elastic_dipole_eV": {"HSE06": [17.8, 15.9, -0.2, 0.0, 0.1, 0.0], "DD-r²SCAN": [19.4, 17.4, 0.0, 0.0, 0.3, 0.0], "r²SCAN": [16.9, 15.7, -0.3, 0.0, -0.1, 0.0]}, "relaxation_volume_Å3": {"HSE06": 11.0, "DD-r²SCAN": 11.1, "r²SCAN": 10.6}, "relaxation_volume_with_the_Fermi_level_at_the_conduction_band_Å3": {"HSE06": 25.8, "DD-r²SCAN": 25.4, "r²SCAN": 25.0}, "slopes_of_the_formation_energy": {"meV_per_%_of_biaxial_strain": {"(0 0 1)": {"HSE06": -339, "DD-r²SCAN": -369, "r²SCAN": -328}}, "meV_per_%_of_strain_under_uniaxial_stress": {"[1 0 0]": {"HSE06": -132, "DD-r²SCAN": -145, "r²SCAN": -124}}}}, {"charge": 1, "net_spin_μB": 1, "structure_in_HSE06": {"point_group_within_0.04_Å": "m", "in_words": "One N has 2 Ga at 1.88 Å and 1 Hf at 2.12 Å, and lies on a site of O, which in the perfect crystal has 3 neighbours at a mean 1.87 Å. One Hf has 5 O at 2.01 to 2.17 Å and 1 N at 2.12 Å, and lies on a site of Ga, which in the perfect crystal has 6 neighbours at a mean 2.00 Å. The largest moments, in μB, are 0.74 on N.", "nearest_atoms_Å": ["N -1.05 0.00 -0.12", "Hf 1.05 0.00 0.11", "Ga -2.02 -1.58 -0.44", "Ga -2.02 1.58 -0.44", "O 1.32 1.62 -1.04", "O 1.32 -1.62 -1.04", "O 2.98 0.00 0.88", "O 0.83 -1.54 1.62", "O 0.83 1.54 1.62"]}, "Bader_charges_and_volumes_in_HSE06": "N -1.24 e and 13.2 Å³; Hf +2.74 e and 9.7 Å³", "elastic_dipole_eV": {"HSE06": [11.9, 13.9, 8.3, 0.0, 1.1, 0.0], "DD-r²SCAN": [12.9, 15.5, 9.3, 0.0, 1.3, 0.0], "r²SCAN": [11.3, 13.6, 7.6, 0.0, 0.9, 0.0]}, "relaxation_volume_Å3": {"HSE06": 10.2, "DD-r²SCAN": 10.3, "r²SCAN": 9.8}, "relaxation_volume_with_the_Fermi_level_at_the_conduction_band_Å3": {"HSE06": 17.6, "DD-r²SCAN": 17.5, "r²SCAN": 17.0}, "slopes_of_the_formation_energy": {"meV_per_%_of_biaxial_strain": {"(0 0 1)": {"HSE06": -209, "DD-r²SCAN": -227, "r²SCAN": -203}}, "meV_per_%_of_strain_under_uniaxial_stress": {"[1 0 0]": {"HSE06": -55, "DD-r²SCAN": -59, "r²SCAN": -52}}}}, {"charge": 0, "net_spin_μB": 0, "structure_in_HSE06": {"point_group_within_0.1_Å": "1", "in_words": "One Hf has 5 O at 2.01 to 2.19 Å and 1 N at 2.10 Å, and lies on a site of Ga, which in the perfect crystal has 6 neighbours at a mean 2.00 Å. One N has 3 Ga at 1.86 to 2.00 Å and 1 Hf at 2.10 Å, and lies on a site of O, which in the perfect crystal has 4 neighbours at a mean 2.01 Å.", "nearest_atoms_Å": ["Hf 0.07 0.76 -0.72", "N -0.06 -0.76 0.73", "Ga -1.42 -0.72 2.00", "Ga 1.73 -0.76 1.48", "Ga 0.04 -2.25 -0.59", "O 0.45 -0.77 -1.97", "O -1.96 0.82 -1.07", "O 0.39 2.44 -1.91", "O 2.05 0.92 -0.04", "O -0.10 2.39 0.74"]}, "Bader_charges_and_volumes_in_HSE06": "Hf +2.74 e and 9.7 Å³; N -1.72 e and 12.9 Å³", "elastic_dipole_eV": {"HSE06": [11.6, 12.9, 11.3, -1.4, 0.1, -0.3], "DD-r²SCAN": [12.8, 14.3, 12.4, -1.3, 0.2, -0.2], "r²SCAN": [11.5, 12.8, 11.0, -1.2, 0.1, -0.2]}, "relaxation_volume_Å3": {"HSE06": 10.5, "DD-r²SCAN": 10.7, "r²SCAN": 10.4}, "slopes_of_the_formation_energy": {"meV_per_%_of_biaxial_strain": {"(0 0 1)": {"HSE06": -177, "DD-r²SCAN": -194, "r²SCAN": -173}}, "meV_per_%_of_strain_under_uniaxial_stress": {"[1 0 0]": {"HSE06": -42, "DD-r²SCAN": -47, "r²SCAN": -41}}}}], "levels": [{"transition": "(+2/+1)", "above_the_valence_band_eV": {"HSE06": 1.36, "DD-r²SCAN": 1.74, "r²SCAN": 0.28}, "growth_of_its_distance_from_the_valence_band_meV_per_GPa": {"HSE06": -5, "DD-r²SCAN": -5, "r²SCAN": -5}, "growth_of_its_distance_from_the_conduction_band_meV_per_GPa": {"HSE06": 51, "DD-r²SCAN": 49, "r²SCAN": 50}}, {"transition": "(+1/0)", "notes": ["These charges' lowest forms are different centres, on unlike sites, along unlike axes or with their parts exchanged. So this level and its shifts hold only if the defect can move from one to the other."], "above_the_valence_band_eV": {"HSE06": 1.7, "DD-r²SCAN": 2.53, "r²SCAN": 0.96}, "growth_of_its_distance_from_the_valence_band_meV_per_GPa": {"HSE06": 2, "DD-r²SCAN": 2, "r²SCAN": 4}, "growth_of_its_distance_from_the_conduction_band_meV_per_GPa": {"HSE06": 44, "DD-r²SCAN": 42, "r²SCAN": 41}}], "agreement_of_the_methods": "Each of the defect's volumes and slopes has 3 methods. Of the 14 that aren't close to zero, they agree on every sign, and their range is a median 8% of the largest size. They agree on the order of the charges' volumes. With r²SCAN in VASP at 600 eV, on the same lattice, elastic constants and k-points, the relaxation volume of the charge 0 is 10.3 Å³ against 10.4, which differs by 1% of the host's volume per atom. Its dipole's components change by up to 0.3 eV and its principal values by 0.2, of at most 13.4.", "series_in_HSE06": {"hydrostatic_pressure": {"volume_change_%": [-1.5, 0.0, 1.5], "pressure_GPa": [2.8, 0.0, -2.63], "band_gap_eV": [4.316, 4.19, 4.065], "charge_+2": {"change_in_formation_energy_meV": [186, 0, -184], "the_same_at_the_conduction_band_meV": [438, 0, -434], "mean_distance_from_N_to_its_1_nearest_O_Å": [1.498, 1.501, 1.504], "mean_distance_from_Hf_to_its_5_nearest_O_Å": [2.072, 2.076, 2.08]}, "charge_+1": {"change_in_formation_energy_meV": [174, 0, -172], "the_same_at_the_conduction_band_meV": [300, 0, -297], "mean_distance_from_N_to_its_2_nearest_Ga_Å": [1.873, 1.879, 1.885], "mean_distance_from_Hf_to_its_5_nearest_O_Å": [2.081, 2.086, 2.09]}, "charge_0": {"change_in_formation_energy_meV": [181, 0, -175], "mean_distance_from_Hf_to_its_5_nearest_O_Å": [2.083, 2.089, 2.094], "mean_distance_from_N_to_its_3_nearest_Ga_Å": [1.926, 1.935, 1.943]}, "(+2/+1)_above_the_valence_band_eV": [1.345, 1.357, 1.369], "(+1/0)_between_different_centres_above_the_valence_band_eV": [1.706, 1.699, 1.696]}, "biaxial_strain_on_(0 0 1)": {"strain_%": [-2.0, -1.0, 0.0, 1.0, 2.0], "stress_GPa": [-7.17, -3.62, 0.0, 3.62, 7.17], "volume_change_per_unit_strain": 1.39, "band_gap_eV": [4.386, 4.293, 4.19, 4.038, 3.861], "rise_of_the_valence_top_beyond_its_mean_slope_meV": [-2, -1, 0, 41, 98], "charge_+2": {"change_in_formation_energy_meV": [700, 343, 0, -251, -464], "the_same_at_the_conduction_band_meV": [1092, 549, 0, -556, -1122], "mean_distance_from_N_to_its_1_nearest_O_Å": [1.498, 1.5, 1.501, 1.503, 1.505], "mean_distance_from_Hf_to_its_5_nearest_O_Å": [2.066, 2.071, 2.076, 2.082, 2.088]}, "charge_+1": {"change_in_formation_energy_meV": [414, 209, 0, -168, -316], "the_same_at_the_conduction_band_meV": [610, 312, 0, -320, -645], "mean_distance_from_N_to_its_2_nearest_Ga_Å": [1.864, 1.871, 1.879, 1.888, 1.898], "mean_distance_from_Hf_to_its_5_nearest_O_Å": [2.074, 2.08, 2.086, 2.091, 2.097]}, "charge_0": {"change_in_formation_energy_meV": [361, 179, 0, -173, -341], "mean_distance_from_Hf_to_its_5_nearest_O_Å": [2.078, 2.083, 2.089, 2.094, 2.101], "mean_distance_from_N_to_its_3_nearest_Ga_Å": [1.921, 1.928, 1.935, 1.942, 1.949]}, "(+2/+1)_above_the_valence_band_eV": [1.072, 1.223, 1.357, 1.441, 1.505], "(+1/0)_between_different_centres_above_the_valence_band_eV": [1.646, 1.669, 1.699, 1.694, 1.674]}, "uniaxial_stress_along_[1 0 0]": {"strain_%": [-1.0, 0.0, 1.0], "stress_GPa": [-1.6, 0.0, 1.59], "volume_change_per_unit_strain": 0.39, "band_gap_eV": [4.221, 4.19, 4.157], "charge_+2": {"change_in_formation_energy_meV": [134, 0, -126], "the_same_at_the_conduction_band_meV": [195, 0, -192], "mean_distance_from_N_to_its_1_nearest_O_Å": [1.501, 1.501, 1.502], "mean_distance_from_Hf_to_its_5_nearest_O_Å": [2.077, 2.076, 2.076]}, "charge_+1": {"change_in_formation_energy_meV": [54, 0, -52], "the_same_at_the_conduction_band_meV": [85, 0, -85], "mean_distance_from_N_to_its_2_nearest_Ga_Å": [1.878, 1.879, 1.88], "mean_distance_from_Hf_to_its_5_nearest_O_Å": [2.086, 2.086, 2.085]}, "charge_0": {"change_in_formation_energy_meV": [43, 0, -40], "mean_distance_from_Hf_to_its_5_nearest_O_Å": [2.087, 2.089, 2.09], "mean_distance_from_N_to_its_3_nearest_Ga_Å": [1.932, 1.935, 1.938]}, "(+2/+1)_above_the_valence_band_eV": [1.278, 1.357, 1.431], "(+1/0)_between_different_centres_above_the_valence_band_eV": [1.688, 1.699, 1.711]}}, "run_times": ["HSE06 relaxation and search for lower states of the perfect supercell, in our DFT code (170 atoms): 29 s on one H200.", "HSE06 relaxation and search for lower states, in our DFT code, 3 runs (170 atoms): 33 to 39 s each on one H100.", "HSE06 relaxations and searches for lower states under strain of the perfect supercell, in our DFT code, 2 runs (170 atoms): 53 to 57 s each on one H200.", "HSE06 relaxations and searches for lower states under strain of the perfect supercell, in our DFT code (170 atoms): 91 s on one H100.", "HSE06 relaxations and searches for lower states under strain, in our DFT code, 2 runs (170 atoms): 210 to 211 s each on one H100.", "HSE06 relaxations and searches for lower states under strain, in our DFT code (170 atoms): 10,468 s on 16 vCPUs (Intel Xeon 6975P-C).", "DD-r²SCAN relaxation and search for lower states of the perfect supercell, in our DFT code (170 atoms): 42 s on one H200.", "DD-r²SCAN relaxation and search for lower states, in our DFT code, 3 runs (170 atoms): 51 to 63 s each on one H100.", "r²SCAN relaxation and search for lower states of the perfect supercell, in our DFT code (170 atoms): 139 s on 8 vCPUs (AMD EPYC).", "r²SCAN relaxation and search for lower states, in our DFT code, 3 runs (170 atoms): 245 to 415 s each on 8 vCPUs (AMD EPYC 9755)."]}